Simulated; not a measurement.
{"formula": "Ca4MgSi2N6", "space_group": "Fddd", "property": "orbital make-up of the electronic states", "method": {"name": "r²SCAN, with Löwdin's projections of the states", "program": "our DFT code", "known_error": "In our tests on 61 crystals, our DFT code and VASP agreed within 0.05 eV on a centre and 1 point on a share nine times in ten, but another choice of orbitals often changes a share by 10 to 60% of itself, and typically moves a centre by 0.1 eV, or by 0.3 for an early metal's d and 0.7 for a metal's p."}, "notes": ["Our DFT code projects the states on free atoms' orbitals, made orthogonal by Löwdin's method, and our own script averages over energy, so counts and shares are approximate.", "A shell's centre is the mean energy of the middle 80% of its filled states, over all its element's atoms, and its marks are the means around their 10% and 90% points. Its count includes its share of the bonds, so a formally empty shell has one too.", "What a shell has below the lowest energy that is counted, as in the 2s bands of N, O and F, is left out, so its count can be short.", "Energies are from the valence-band top, and states are counted down to −12 eV. A shell may have gaps between its marks, so its centre is a mean and needn't be a level. Weight in a distant band can pull a mark far out, and the centre too.", "The shares of the highest filled and the lowest empty state are means over any states that are degenerate with them. Those within 0.3 eV can differ, since a flatter band nearby can outweigh that state.", "The rest of the states lies in shells that aren't named, such as most elements' outer s, or in no orbital, as between the atoms. At the lowest empty state it is so large that the named shells are a poor description. Most metals' empty p shells aren't projected on, so their neighbours' counts and shares take in part of that weight.", "The empty d shell of Ca is projected on for the shares, and not for the counts.", "The d shell of Ca is wide enough to take in part of the neighbours' states, so its weight in the filled states can be too high.", "The remaining notes are on the crystal's structure and ground state.", "The gap in r²SCAN is typically 20 to 30% too narrow, by our tests."], "values": {"filled_shells": {"Si 3p": {"electrons_per_atom": 1.1, "centre_eV": -3.97, "lower_mark_eV": -4.9, "upper_mark_eV": -2.4}, "N 2p": {"electrons_per_atom": 4.7, "centre_eV": -2.24, "lower_mark_eV": -4.9, "upper_mark_eV": -0.6}}, "shares_within_0.3_eV_of_the_valence_band_top_percent": {"N 2p": 91, "Ca 3d": 6, "the rest": 3}, "shares_within_0.3_eV_of_the_conduction_band_bottom_percent": {"Ca 3d": 71, "N 2p": 5, "Si 3p": 4, "the rest": 20}, "shares_of_the_highest_filled_state_percent": {"N 2p": 94, "Ca 3d": 3, "the rest": 2}, "shares_of_the_lowest_empty_state_percent": {"Ca 3d": 11, "N 2p": 2, "the rest": 86}}, "structure": {"origin_choice": 2, "cell": {"a": 7.559, "b": 9.624, "c": 19.273}, "sites": [["Ca", "16g", 0.125, 0.125, 0.2876], ["Ca", "16g", 0.125, 0.125, 0.4729], ["Mg", "8a", 0.125, 0.125, 0.125], ["Si", "16e", 0.4682, 0.125, 0.125], ["N", "16f", 0.125, 0.4852, 0.125], ["N", "32h", 0.0884, 0.371, 0.4481]], "relaxed_in": "r²SCAN", "starting_structure": "a guess, made by putting other elements into another crystal's structure, and relaxing or resizing it with learned potentials"}, "ground_state": {"method": "r²SCAN", "program": "our DFT code", "energy_above_hull_meV_per_atom": 0, "magnetic_order": "none"}, "run_times": {"this_property": ["Our DFT code, r²SCAN single point with density of states, 2 runs (26 atoms, 5×5×5 k-mesh, 10×10×10 k-mesh for the density of states): 44 to 49 s each on 16 vCPUs (AMD EPYC).", "Of these, the runs added for the analysis of the shells (methods run: r²SCAN) used 12 vCPU-minutes.", "Of these, the runs added for the analysis of the band edges (methods run: r²SCAN) used 13 vCPU-minutes.", "A calculation may also rest on runs that weren't added for it."]}}